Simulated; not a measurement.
{"property": "local vibrational modes of a defect", "host": "diamond", "formula": "C", "defect": "O on a site of C paired with O on a site of C", "symbol": "O_C–O_C", "charge": "-1", "space_group_of_the_host": "Fd-3m", "series": ["Local modes of O on a site of C paired with another defect, in diamond", "Local modes of O_C–O_C in diamond, by charge", "Local modes of O_C–O_C(-1) across hosts"], "method": "Every value is calculated by DFT, and not measured, in the plane-wave PAW program VASP 6.6.1, and is in the meta-GGA r²SCAN unless it's under another method's name. The cell has 96 sites, on the lattice of r²SCAN in our DFT code, with one mean-value k-point, a cutoff of 500 eV and the PAW files C_GW_new and O_GW_new. Its charge has a uniform background, and its forces no correction for that. Each run began with a rough one in PBEsol, from neutral atoms, whose mismatch in charge can set off a BRMIX warning there. The form and spin that it starts from were the lowest at this charge in HSE06, in a search of many sites, shapes and spins in our DFT code, on an earlier build, in which this charge is stable for some Fermi levels. That leaves out states whose carrier spreads into the host's bands. Such a search misses a lower form in about 4% of cases. r²SCAN relaxed that start, and moved each light atom (O#1 and O#2) by ±0.02 Å along three axes. The other force constants began as the perfect supercell's in r²SCAN, with guessed springs for new bonds. Those that a local mode needs were then calculated, by further moves along it, until at least 95% of it lay along calculated moves. That analysis is by our own code. To compare methods, the screened hybrid HSE06 and the GGAs PBEsol and RPBE were each set to relax the defect in that cell, and to move one light atom there along its stiffest axis. All keep that one lattice. Each method's own would change its values. There is no dispersion term, spin–orbit coupling, temperature or zero-point expansion of the lattice.", "lab_check": "For modes of heavier atoms, r²SCAN passed a check against 45 measured lines in semiconductors, with none in an oxide. It found no mode for one. Its harmonic values of the rest were 2.0% off on average and 9% at worst, and its changes between defects in one host were 8% off, with the right sign in 269 of the 270 that were over 3%. HSE06 was about 2% off, and PBEsol and RPBE 3 to 4% too low. Over both H and heavier atoms, 45 isotope shifts were 4.6% off. Most of the measured lines were read in abstracts, reviews and tables, and no mode in a gap of the host's bands was among them.", "known_error": "In 95 defects in oxides, nitrides and other crystals with wide gaps, a cell of about twice this size changed local modes by 0.5% on average and 2.6% at most, but for one that relaxed otherwise. A 2×2×2 k-mesh changed those of about 120 defects by 0.2% on average and 3% at most. Harder PAW files at 950 eV changed 115 defects' modes by 0.5% on average and 7% at most. Moving every atom changed three defects' by at most 0.2%. A mode near a band's edge can count as local in one cell and not in another, and one can be missed if it's weakly localised, above all in a gap, or if it lies mostly on a displaced neighbour. Under 1,000 cm⁻¹ HSE06's values, which come from its forces, are now and then rough. ", "definitions": "A local mode here lies outside the perfect crystal's phonon bands (over 1% above their top, or in a gap and 2.5% clear of them), and has at least 30% of its kinetic energy on the light atoms and their neighbours. The defect's other atoms may have modes of their own, which are given apart, and only where they were calculated and lie over 2% above the bands. The point group is that of the atoms within about 3 Å of the defect, to 0.05 Å. Modes that it makes degenerate are given as one, at their mean, since the cell's shape and its k-points can split them, and can lower the point group too. Wavenumbers are harmonic unless they're called anharmonic, and are for each element's commonest isotope. Whether a mode shows in infrared absorption or Raman scattering isn't calculated. A light atom's force constants and own wavenumbers are with every other atom held, along its three principal axes, and aren't lines of a spectrum. Its quartiles are those of the wavenumbers among which its kinetic energy along that axis is shared once all atoms move. Inside the host's bands these are rough, since they rest mostly on the perfect crystal's force constants, and are no sharp lines. A small v is a vacancy.", "structure_in_r²SCAN": {"shape": "One O lies 0.43 Å from a 4-fold site of C, with 2 C at 1.37 to 1.38 Å. One O lies 0.40 Å from a 4-fold site of C, with 2 C at 1.38 to 1.39 Å. Those two atoms are 2.07 Å apart.", "point_group": "Cs, but within 0.15 Å of C2h", "atoms_Å": {"O#1": "0.000 0.000 0.000", "O#2": "-0.839 1.706 -0.808", "C#3": "0.910 -0.610 -0.829", "C#4": "-0.836 -0.595 0.923", "C#5": "-1.706 2.330 0.068", "C#6": "0.043 2.315 -1.688", "C#7": "-1.872 0.237 -1.857", "C#8": "1.078 1.484 1.093"}, "largest_force_left_eV/Å": 0.005}, "electrons_in_r²SCAN": {"net_spin_μB": 1, "moments_in_the_atoms'_spheres_μB": {"O#1": 0.05, "O#2": 0.08, "C#7": 0.37, "C#8": 0.18}, "least_gap_within_one_spin_at_the_k_point_eV": 0.63, "energies_of_other_net_spins_above_it_unrelaxed_eV": {"3 μB": 1.62}}, "top_of_the_host's_phonon_bands_in_r²SCAN": "1349 cm⁻¹, from the force constants of a perfect cell of 216 sites.", "local_modes": "In r²SCAN none was found about O#1 and O#2, whose motion is shared among the host's own modes, or only weakly localised.", "light_atoms_in_r²SCAN": [{"atom": "O#1", "neighbours_Å": {"C#3": 1.374, "C#4": 1.38}, "angle_between_them_°": 128, "principal_axes": [{"axis": "0.71 -0.06 -0.70", "force_constant_eV/Å²": 50.9, "own_wavenumber_cm⁻¹": 931, "quartiles_cm⁻¹": [450, 920, 1210]}, {"axis": "0.13 -0.97 0.21", "force_constant_eV/Å²": 34.6, "own_wavenumber_cm⁻¹": 767, "quartiles_cm⁻¹": [420, 700, 950]}, {"axis": "0.69 0.23 0.68", "force_constant_eV/Å²": 9.51, "own_wavenumber_cm⁻¹": 402, "quartiles_cm⁻¹": [200, 200, 370]}]}, {"atom": "O#2", "neighbours_Å": {"C#5": 1.381, "C#6": 1.388}, "angle_between_them_°": 127, "principal_axes": [{"axis": "0.71 -0.07 -0.70", "force_constant_eV/Å²": 48.7, "own_wavenumber_cm⁻¹": 910, "quartiles_cm⁻¹": [450, 890, 1170]}, {"axis": "0.07 -0.98 0.17", "force_constant_eV/Å²": 35.2, "own_wavenumber_cm⁻¹": 773, "quartiles_cm⁻¹": [420, 740, 950]}, {"axis": "0.70 0.17 0.69", "force_constant_eV/Å²": 10.4, "own_wavenumber_cm⁻¹": 421, "quartiles_cm⁻¹": [200, 370, 370]}]}], "own_wavenumber_of_O#1_along_its_stiffest_axis": {"by_method_cm⁻¹": {"r²SCAN": 931, "HSE06": 986, "PBEsol": 913, "RPBE": 903}, "methods'_range_as_%_of_their_mean": 8.9}, "bonds_by_method_Å": {"mean from O#1 to C#3 and C#4": {"r²SCAN": 1.377, "HSE06": 1.367, "PBEsol": 1.384, "RPBE": 1.388}, "mean from O#2 to C#5 and C#6": {"r²SCAN": 1.384, "HSE06": 1.381, "PBEsol": 1.384, "RPBE": 1.388}}, "host_crystal": {"primitive_cell_Å": ["0.0000 1.7799 -1.7799", "-1.7799 -1.7799 0.0000", "0.0000 1.7799 1.7799"], "supercell_matrices": {"96 sites": [[2, 4, 4], [0, 4, 1], [-2, 0, 3]]}}, "run_times": ["r²SCAN relaxation, force constants and local modes, in VASP, in the small cell (96 atoms): 2,178 s on 16 vCPUs (Intel Xeon).", "HSE06 relaxation and displacements, in VASP, in the small cell (96 atoms): 2,032 s on 32 vCPUs (AMD EPYC).", "PBEsol relaxation and displacements, in VASP, in the small cell (96 atoms): 516 s on 16 vCPUs (Intel Xeon).", "RPBE relaxation and displacements, in VASP, in the small cell (96 atoms): 548 s on 16 vCPUs (Intel Xeon).", "r²SCAN single point at another spin, in VASP, in the small cell (96 atoms): 111 s on 16 vCPUs (Intel Xeon)."]}